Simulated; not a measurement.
{"formula": "CrTiSe3", "space_group": "P2_1/m", "property": "plasma frequency and Fermi velocity", "method": {"name": "r²SCAN", "program": "The DFT code and BoltzTraP2 26.3.1", "known_error": "In our tests on 28 metals, its plasma frequencies missed the measured ones by 13% in the median and were mostly too high, most of all in the magnets Fe and FeSn, at 1.7 and 2.6 times the measured."}, "notes": ["BoltzTraP2 interpolated the bands from 1992 irreducible k-points. The sums over the Fermi surface are at 300 K, without spin–orbit coupling. The plasma frequency is Drude's, unscreened. All electrons are taken to have one mean free path λ, which isn't calculated. Correlations that make electrons heavier are left out.", "These are the figures of the magnetic order that is given, and can change much with that order.", "The remaining notes are on the crystal's structure and ground state.", "r²SCAN can give a metal moments that are too large, or that the real one lacks, and can choose the wrong order."], "caution": "Some of these results are doubtful; see the notes after them.", "structure": {"cell": {"a": 6.501, "b": 3.639, "c": 9.076, "beta": 104.04}, "sites": [["Cr", "2e", 0.23, 0.25, 0.4864], ["Ti", "2e", 0.373, 0.25, 0.854], ["Se", "2e", 0.5344, 0.25, 0.3424], ["Se", "2e", 0.7529, 0.25, 0.9973], ["Se", "2e", 0.9861, 0.25, 0.6646]], "relaxed_in": "r²SCAN", "starting_structure": "a guess, made by putting other elements into another crystal's structure, and relaxing or resizing it with learned potentials"}, "values": {"plasma_frequency_eV": 0.96, "rms_fermi_velocity_1e5_m_per_s": 2.05, "resistivity_times_mean_free_path_1e-16_ohm_m2": 117, "lowest_plasma_frequency_eV": 0.59, "highest_plasma_frequency_eV": 1.26, "resistivity_times_mean_free_path_along_best_axis_1e-16_ohm_m2": 74.0, "resistivity_times_mean_free_path_along_worst_axis_1e-16_ohm_m2": 263, "spin_polarisation_of_current_percent": 100}, "ground_state": {"method": "r²SCAN", "program": "dft", "energy_above_hull_meV_per_atom": 3, "magnetic_order": "ferromagnetic"}, "notes_on_the_results": {"notes": ["The plasma frequency is 1.26 eV along b, 0.92 at 2° from [101] and 0.59 at 21° from [10−1], with a root mean square of 0.96.", "The resistivity times λ is 74.0 × 10⁻¹⁶ Ω m² along b, 120 at 3° from [101] and 263 at 22° from [10−1], with a harmonic mean of 117.", "The mean plasma frequency is 0.96 eV for the majority spin and 0.00 eV for the minority spin, which add in squares. In these sums the two spins have 0.17 and 0.00 states per eV and atom. With one relaxation time, the current's spin polarisation is 100%, in favour of the majority spin.", "In this method it has few carriers, whose number rests on a slight overlap of the bands, so these figures are only rough.", "The remaining notes are on the crystal's structure and ground state.", "The ground state's bands, in r²SCAN, touch or overlap only slightly, and that functional can close a real gap."]}, "run_times": {"this_property": ["r²SCAN single point with band energies, 10 runs (10 atoms, 432 k-points, spin-polarised): from 33 s (bands at 105 k-points) to 65 s (bands at 664 k-points) on 16 vCPUs (AMD EPYC), summing to 8.6 min.", "BoltzTraP2, band interpolation and Boltzmann transport, 4 runs (10 atoms, 7 bands): from 3 s (105 irreducible k-points) to 17 s (1,992 irreducible k-points) on 4 vCPUs, summing to 27 s.", "Together these used 2.3 vCPU-hours."]}}